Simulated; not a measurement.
{"property": "local vibrational modes of a defect", "host": "polar orthorhombic HfO₂", "formula": "HfO2", "defect": "C on a site of O paired with Ta on a site of Hf", "symbol": "C_O–Ta_Hf", "charge": "-3", "space_group_of_the_host": "Pca2_1", "series": ["Local modes of C on a site of O paired with another defect, in polar orthorhombic HfO₂", "Local modes of C_O–Ta_Hf in polar orthorhombic HfO₂, by charge", "Local modes of C_O–Ta_Hf(-3) across hosts"], "method": "Every value is calculated by DFT, and not measured, in the plane-wave PAW program VASP 6.6.1, and is in the meta-GGA r²SCAN unless it's under another method's name. The cell has 96 sites, on the lattice of r²SCAN in our DFT code, with one mean-value k-point, a cutoff of 500 eV and the PAW files C_GW_new, Hf_sv_GW, O_GW_new and Ta_sv_GW. Its charge has a uniform background, and its forces no correction for that. Each run began with a rough one in PBEsol, from neutral atoms, whose mismatch in charge can set off a BRMIX warning there. The form and spin that it starts from were the lowest at this charge in HSE06, in a search of many sites, shapes and spins in our DFT code, on an earlier build, in which this charge is stable for some Fermi levels. That leaves out states whose carrier spreads into the host's bands. Such a search misses a lower form in about 4% of cases. r²SCAN relaxed that start, and moved the light atom (C#1) by ±0.02 Å along three axes. The other force constants began as the perfect supercell's in r²SCAN, with guessed springs for new bonds. Those that a local mode needs were then calculated, by further moves along it, until at least 95% of it lay along calculated moves. That analysis is by our own code. To compare methods, the screened hybrid HSE06 and the GGAs PBEsol and RPBE were each set to relax the defect in that cell, and to move it there along the highest of those modes, up to three (only the highest of a degenerate set), allowing for a small change in their shape. All keep that one lattice. Each method's own would change its values. There is no dispersion term, spin–orbit coupling, temperature or zero-point expansion of the lattice.", "lab_check": "For modes of heavier atoms, r²SCAN passed a check against 45 measured lines in semiconductors, with none in an oxide. It found no mode for one. Its harmonic values of the rest were 2.0% off on average and 9% at worst, and its changes between defects in one host were 8% off, with the right sign in 269 of the 270 that were over 3%. HSE06 was about 2% off, and PBEsol and RPBE 3 to 4% too low. Over both H and heavier atoms, 45 isotope shifts were 4.6% off. Most of the measured lines were read in abstracts, reviews and tables, and no mode in a gap of the host's bands was among them.", "known_error": "In 95 defects in oxides, nitrides and other crystals with wide gaps, a cell of about twice this size changed local modes by 0.5% on average and 2.6% at most, but for one that relaxed otherwise. A 2×2×2 k-mesh changed those of about 120 defects by 0.2% on average and 3% at most. Harder PAW files at 950 eV changed 115 defects' modes by 0.5% on average and 7% at most. Moving every atom changed three defects' by at most 0.2%. A mode near a band's edge can count as local in one cell and not in another, and one can be missed if it's weakly localised, above all in a gap, or if it lies mostly on a displaced neighbour. Under 1,000 cm⁻¹ HSE06's values, which come from its forces, are now and then rough. ", "definitions": "A local mode here lies outside the perfect crystal's phonon bands (over 1% above their top, or in a gap and 2.5% clear of them), and has at least 30% of its kinetic energy on the light atoms and their neighbours. The defect's other atoms may have modes of their own, which are given apart, and only where they were calculated and lie over 2% above the bands. The point group is that of the atoms within about 3 Å of the defect, to 0.05 Å. Modes that it makes degenerate are given as one, at their mean, since the cell's shape and its k-points can split them, and can lower the point group too. Wavenumbers are harmonic unless they're called anharmonic, and are for each element's commonest isotope. Whether a mode shows in infrared absorption or Raman scattering isn't calculated. A light atom's force constants and own wavenumbers are with every other atom held, along its three principal axes, and aren't lines of a spectrum. Its quartiles are those of the wavenumbers among which its kinetic energy along that axis is shared once all atoms move. Inside the host's bands these are rough, since they rest mostly on the perfect crystal's force constants, and are no sharp lines. A small v is a vacancy.", "structure_in_r²SCAN": {"shape": "One C lies on a 4-fold site of O, with 1 Ta at 1.97 Å, 3 Hf at 2.15 to 2.17 Å and 4 O at 2.60 to 2.71 Å. One Ta lies 0.41 Å from a 7-fold site of Hf, with 1 C at 1.97 Å and 5 O at 2.10 to 2.30 Å. Those two atoms are 1.97 Å apart. Of the host's other atoms, these have drawn together: O–Hf from 3.25 to 2.42 Å.", "point_group": "C1", "atoms_Å": {"C#1": "0.000 0.000 0.000", "Ta#2": "-0.656 1.352 1.275", "Hf#3": "-1.376 -1.024 -1.290", "Hf#4": "1.163 1.205 -1.381", "Hf#5": "1.542 -1.002 1.160", "O#6": "0.162 -0.206 2.585", "O#7": "0.446 2.670 0.014"}, "largest_force_left_eV/Å": 0.008}, "electrons_in_r²SCAN": {"net_spin_μB": 0, "least_gap_within_one_spin_at_the_k_point_eV": 1.57, "energies_of_other_net_spins_above_it_unrelaxed_eV": {"2 μB": 1.13}}, "top_of_the_host's_phonon_bands_in_r²SCAN": "786 cm⁻¹, from the force constants of a perfect cell of 144 sites. Those lack the long-range field of the longest longitudinal optical waves, which may lie higher, or in a gap. Without that field a gap among the optical bands can also close, and a mode in it then isn't listed.", "local_modes": [{"r²SCAN_wavenumber_cm⁻¹": 868, "degeneracy": 1, "lies": "10% above the host's phonon bands", "motion": "It mainly stretches Ta#2–C#1.", "shares_of_its_kinetic_energy": {"C#1": 0.85}, "moves_for_a_longest_of_1": {"C#1": "-0.02 -0.55 -0.84", "O#6": "-0.01 -0.04 0.10", "O#7": "0.04 0.05 -0.05"}, "changes_of_bonds_with_those_moves": {"C#1–Ta#2": 0.94, "C#1–Hf#3": -0.79, "C#1–Hf#4": -0.22, "C#1–Hf#5": 0.21, "C#1–O#6": 0.89}, "isotopes_in_r²SCAN": [{"change": "¹³C in place of ¹²C at C#1", "wavenumber_cm⁻¹": 840, "shift_cm⁻¹": -28.4}], "by_method_cm⁻¹": {"r²SCAN": 868, "HSE06": 877, "PBEsol": 848, "RPBE": 855}, "methods'_range_as_%_of_their_mean": 3.4}], "light_atoms_in_r²SCAN": [{"atom": "C#1", "neighbours_Å": {"Ta#2": 1.971, "Hf#3": 2.146, "Hf#4": 2.17, "Hf#5": 2.174, "O#6": 2.599}, "principal_axes": [{"axis": "0.02 0.57 0.82", "force_constant_eV/Å²": 30.1, "own_wavenumber_cm⁻¹": 826, "quartiles_cm⁻¹": [870, 870, 870]}, {"axis": "0.89 -0.38 0.24", "force_constant_eV/Å²": 20.4, "own_wavenumber_cm⁻¹": 680, "quartiles_cm⁻¹": [630, 730, 750]}, {"axis": "0.45 0.73 -0.52", "force_constant_eV/Å²": 18.3, "own_wavenumber_cm⁻¹": 644, "quartiles_cm⁻¹": [560, 640, 740]}]}], "bonds_by_method_Å": {"C#1–Ta#2": {"r²SCAN": 1.971, "HSE06": 1.963, "PBEsol": 1.974, "RPBE": 1.978}}, "host_crystal": {"primitive_cell_Å": ["0.0000 5.0301 0.0000", "0.0000 0.0000 5.0588", "5.2461 0.0000 0.0000"], "supercell_matrices": {"96 sites": [[0, 0, 2], [1, 2, 0], [-2, 0, 1]]}}, "run_times": ["r²SCAN relaxation, force constants and local modes, in VASP, in the small cell (96 atoms): 2,328 s on 16 vCPUs (AMD EPYC).", "HSE06 relaxation and displacements, in VASP, in the small cell (96 atoms): 6,965 s on 32 vCPUs (Intel Xeon).", "PBEsol relaxation and displacements, in VASP, in the small cell (96 atoms): 1,188 s on 16 vCPUs (Intel Xeon).", "RPBE relaxation and displacements, in VASP, in the small cell (96 atoms): 1,496 s on 16 vCPUs (AMD EPYC).", "r²SCAN single point at another spin, in VASP, in the small cell (96 atoms): 169 s on 32 vCPUs (Intel Xeon)."]}